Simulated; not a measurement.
{"material": "I4/mmm SrO₂(001) on Cc Cu₂SiS₃(010)", "family": "junctions of semiconductors and insulators", "design": {"substrate": "Cu2SiS3", "film": "SrO2", "fit": 1}, "method": "One abrupt interface between two stoichiometric slabs in vacuum, at 0 K, with the film strained to the substrate. Indices are on the axes of each space group's standard setting. Each crystal was relaxed beforehand in r²SCAN+rVV10 in VASP. The learned potential PET-MAD ranked its faces and endings, and with D3 chose the arrangement, and but for magnetic metals and some other magnets set the film's thinning and inner displacements and each slab's far face, which DFT holds as they are. r²SCAN+rVV10 in our DFT code (PAW, 480 eV, dipole correction) relaxed up to 6 Å on each side of the interface, and the same atoms of each slab alone, for up to three pairs of endings. The values are those of the pair with the highest work of separation less the cost of its two cuts, which is the potential's less what the bare slabs gain in DFT. Band edges are those of the unstrained bulk crystals in HSE06, plus any spin–orbit shift from r²SCAN in VASP, lined up by the atoms' potentials in each slab's middle, and followed to the interface along any field there.", "check_against_measurements": {"summary": "The valence offsets were compared with published measurements on 103 pairs, whatever face was measured, and the conduction offsets on 40, many of them derived from measured gaps. They were 0.91 and 0.93 eV off (root mean square). Half of the valence offsets were within 0.38 eV, but 19 missed by over 1 eV, and the worst by 3.9 eV. Sorted afterwards, those with a face that is said to be made neutral by a partly filled plane, or with a warning of a field, did no better than predicting no change, and those with a gap of over 6 eV were about 1.2 eV off. The work and the dipole are unchecked. About a fifth of the library was added after this comparison: most of its magnets, ordered alloys and semimetals, every crystal of over 24 atoms, and those with Pr, Nd or a noble gas.", "properties": {"valence offset": {"bar": "missed, with a mean error in a change of 0.92 eV, against a bar of 0.35 and 1.76 for predicting no change", "least_change_taken_as_resolved": "0.95 eV"}, "conduction offset": {"bar": "missed, with a mean error in a change of 0.70 eV, against a bar of 0.35 and 1.42 for predicting no change", "least_change_taken_as_resolved": "0.95 eV"}}}, "known_limit": "Our DFT code often warns that a k-mesh, which is shifted off Γ, lacks the crystal's symmetry. For 107 bulk crystals with that warning, the HSE06 gaps were within 0.1 eV of VASP's. Its effect on the slabs is untested.", "warnings": ["Nothing tests how far the two crystals would react in time, or whether this interface could be grown. Other faces, endings or oxygen contents can give very different values."], "caution": "Some of these results are doubtful; see the notes after them.", "substrate": {"formula": "Cu2SiS3", "space_group": "Cc", "lattice_lengths_A": [6.284, 11.067, 6.266], "face": "(010)", "cells_in_the_ending": 1, "outer_planes_before_relaxing": "CuSiS₂, Cu₂S₂ at 1.9 Å", "on_the_relaxed_bare_face": "each element's outermost atom lies at a depth of 0.0 Å for S, 0.8 Å for Cu and 0.9 Å for Si", "hse06_gap_eV": 2.51, "r2scan_rvv10_gap_without_spin_orbit_coupling_eV": 1.66, "spin_orbit_coupling_included": true, "bare_ionisation_energy_eV": 6.07, "bare_electron_affinity_eV": 3.56}, "film": {"formula": "SrO2", "space_group": "I4/mmm", "lattice_lengths_A": [3.532, 3.532, 6.64], "face": "(001)", "cells_in_the_ending": 1, "outer_planes_before_relaxing": "O, Sr at 0.7 Å, O at 1.5 Å", "on_the_relaxed_bare_face": "each element's outermost atom lies at a depth of 0.0 Å for O and 0.8 Å for Sr", "note": "The lattice lengths are the unstrained crystal's, and the bare levels the strained film's.", "hse06_gap_eV": 4.7, "r2scan_rvv10_gap_without_spin_orbit_coupling_eV": 3.46, "spin_orbit_coupling_included": true, "bare_ionisation_energy_eV": 6.0, "bare_electron_affinity_eV": 1.3}, "fit": "6 cells of SrO₂(001) on 2 of Cu₂SiS₃(010), with [100] along [101], in 74.8 Å² and 204 atoms; the film is strained by +4.0% and −4.0% in the plane and +0.1% along its normal", "values": {"valence_offset_eV": -0.13, "conduction_offset_eV": 2.07, "work_of_separation_J_per_m2": 1.28, "shortest_distance_across_A": 1.57, "interface_dipole_eV": -0.19, "alignment": "between types I and II, as the two valence edges are nearly level"}, "standard_errors": {}, "definitions": {"valence_offset_eV": "The film's valence edge less the substrate's.", "conduction_offset_eV": "The film's conduction edge less the substrate's.", "work_of_separation_J_per_m2": "The energy to part the interface into two relaxed slabs, with the film still strained.", "shortest_distance_across_A": "The shortest distance between an atom of the substrate and one of the film.", "interface_dipole_eV": "How far joining raises the film's levels against the substrate's, from where a common vacuum level puts them."}, "search": ["the learned potential PET-MAD, with D3's dispersion, relaxed 32 placings, and has a work of separation of 1.45 J/m² for this one", "Cu₂SiS₃ ends, before relaxing and in one cell of its face, in CuSiS₂, Cu₂S₂ at 1.9 Å", "SrO₂ ends, before relaxing and in one cell of its face, in O, Sr at 0.7 Å, O at 1.5 Å"], "other_endings": [], "bonding": "shortest distance across 1.57 Å (O–Si, the film's atom first); contacts within 1.17 times their covalent radii and 0.7 Å of both atoms' shortest: O–Si 2.7 per nm² at 1.57 Å, Sr–S 5.4 per nm² at 3.22–3.46 Å", "structure": {"cell_A": [[4.291, 5.966, 0.0], [-8.242, 5.966, 0.0], [0.0, 0.0, 56.0]], "symbols": "S S Si Cu S Cu Cu S Cu Si S S S S Si Cu S Cu Cu S Cu Si S S S S Si Cu S Cu Cu S Cu Si S S S S Si Cu S Cu Cu S Cu Si S S S S Si Cu S Cu Cu S Cu Si S S S S Si Cu S Cu Cu S Cu Si S S S S Si Cu S Cu Cu S Cu Si S S S S Si Cu S Cu Cu S Cu Si S S O Sr O O Sr O O Sr O O Sr O O Sr O O Sr O O Sr O O Sr O O Sr O O Sr O O Sr O O Sr O O Sr O O Sr O O Sr O O Sr O O Sr O O Sr O O Sr O O Sr O O Sr O O Sr O O Sr O O Sr O O Sr O O Sr O O Sr O O Sr O O Sr O O Sr O O Sr O O Sr O O Sr O O Sr O O Sr O O Sr O", "substrate_atoms": 96, "positions_from_the_learned_potential_A": [[0.13, 2.33, 7.4], [2.09, 5.19, 7.53], [1.75, 3.28, 8.25], [-0.4, 0.33, 8.28], [-5.05, 8.29, 9.42], [-2.76, 8.93, 9.38], [-5.05, 5.96, 9.51], [-0.97, 5.27, 9.68], [-6.08, 8.96, 11.32], [-8.15, 6.1, 11.37], [0.01, 2.23, 11.41], [2.29, 5.31, 11.48], [-0.84, 5.3, 13.17], [-5.11, 8.2, 13.26], [-5.02, 6.11, 13.26], [-0.99, 2.99, 13.3], [2.13, 5.27, 14.97], [-1.99, 5.98, 15.04], [2.13, 3.0, 15.15], [-0.01, 2.29, 15.22], [-5.11, 5.97, 16.89], [-0.9, 3.12, 16.92], [-0.99, 5.22, 16.93], [-4.96, 8.28, 17.02], [0.14, 2.32, 18.7], [2.14, 5.22, 18.79], [2.23, 3.12, 18.8], [0.0, 0.01, 18.83], [-5.12, 8.26, 20.5], [-2.98, 8.96, 20.57], [-5.12, 5.98, 20.68], [-1.0, 5.27, 20.75], [2.15, 2.99, 22.43], [0.09, 0.14, 22.46], [-0.0, 2.23, 22.46], [2.29, 5.3, 22.56], [-0.87, 5.32, 24.26], [-5.1, 8.19, 24.3], [-5.03, 6.1, 24.36], [-1.03, 3.03, 24.34], [2.15, 5.25, 26.04], [-1.98, 6.03, 26.35], [2.11, 2.95, 26.22], [-0.04, 2.31, 26.18], [-5.46, 6.3, 27.52], [-0.96, 2.92, 28.05], [-0.98, 5.09, 28.12], [-5.05, 8.4, 28.11], [-1.85, 8.29, 7.4], [-4.17, 5.19, 7.53], [-4.51, 3.28, 8.25], [-2.37, 6.3, 8.28], [-3.07, 2.32, 9.42], [-0.79, 2.97, 9.38], [1.22, 5.96, 9.51], [-7.24, 5.27, 9.68], [-4.1, 2.99, 11.32], [-1.88, 6.1, 11.37], [-1.97, 8.19, 11.41], [-3.97, 5.31, 11.48], [-7.11, 5.3, 13.17], [1.16, 8.2, 13.26], [1.24, 6.11, 13.26], [-2.96, 8.96, 13.3], [-4.14, 5.27, 14.97], [-0.01, 0.01, 15.04], [-4.13, 3.0, 15.15], [-1.99, 8.26, 15.22], [1.16, 5.97, 16.89], [-2.88, 9.09, 16.92], [-2.97, 11.18, 16.93], [-2.99, 2.32, 17.02], [-1.83, 8.28, 18.7], [-4.12, 5.22, 18.79], [-4.04, 3.12, 18.8], [-1.97, 5.97, 18.83], [-3.15, 2.29, 20.5], [-1.0, 3.0, 20.57], [1.14, 5.98, 20.68], [-7.27, 5.27, 20.75], [-4.12, 2.99, 22.43], [-1.89, 6.11, 22.46], [-1.98, 8.2, 22.46], [-3.98, 5.3, 22.56], [-7.12, 5.3, 24.24], [1.14, 8.2, 24.32], [1.23, 6.1, 24.36], [-2.97, 8.96, 24.37], [-4.11, 5.25, 26.06], [0.02, 0.06, 26.21], [0.13, 8.92, 26.28], [-2.02, 8.28, 26.25], [0.83, 6.23, 27.58], [-2.98, 9.01, 28.06], [-3.01, 11.17, 28.08], [-3.05, 2.37, 28.13], [-0.34, 0.55, 48.6], [1.51, 6.02, 47.8], [-0.34, 0.55, 47.09], [1.5, 6.03, 45.26], [-0.94, 5.53, 44.51], [1.51, 6.02, 43.77], [-0.94, 5.53, 41.94], [1.51, 6.02, 41.19], [-0.94, 5.53, 40.44], [1.51, 6.02, 38.62], [-0.94, 5.53, 37.87], [1.51, 6.02, 37.12], [-0.94, 5.53, 35.29], [1.5, 6.0, 34.51], [-0.96, 5.52, 33.83], [1.56, 5.85, 31.94], [-0.97, 5.58, 31.34], [1.41, 6.07, 30.48], [-5.83, 4.53, 48.6], [-3.99, 10.0, 47.8], [-5.83, 4.53, 47.09], [-3.99, 10.01, 45.26], [1.81, 3.54, 44.51], [-3.99, 10.0, 43.77], [1.81, 3.54, 41.94], [-3.98, 10.0, 41.19], [1.81, 3.54, 40.44], [-3.98, 10.0, 38.62], [1.81, 3.54, 37.87], [-3.99, 10.0, 37.12], [1.81, 3.54, 35.29], [-3.99, 10.0, 34.51], [1.85, 3.55, 33.81], [-3.7, 10.11, 32.04], [1.49, 3.42, 30.81], [-4.33, 9.95, 30.75], [-3.08, 2.54, 48.6], [-1.24, 8.01, 47.8], [-3.08, 2.54, 47.09], [-1.25, 8.02, 45.26], [-3.69, 7.52, 44.51], [-1.24, 8.01, 43.77], [-3.68, 7.52, 41.94], [-1.24, 8.01, 41.19], [-3.68, 7.52, 40.44], [-1.24, 8.01, 38.62], [-3.68, 7.52, 37.87], [-1.24, 8.01, 37.12], [-3.68, 7.52, 35.29], [-1.25, 8.03, 34.35], [-3.71, 7.48, 33.82], [-1.15, 7.94, 31.9], [-3.68, 7.54, 31.23], [-2.22, 8.45, 29.32], [1.81, 3.53, 48.6], [-0.64, 3.04, 47.8], [1.81, 3.54, 47.09], [-0.64, 3.05, 45.26], [-3.09, 2.55, 44.51], [-0.64, 3.04, 43.77], [-3.08, 2.54, 41.94], [-0.63, 3.04, 41.19], [-3.08, 2.54, 40.44], [-0.64, 3.04, 38.62], [-3.08, 2.54, 37.87], [-0.64, 3.04, 37.12], [-3.08, 2.54, 35.29], [-0.61, 3.04, 34.33], [-3.08, 2.52, 33.83], [-0.73, 3.09, 31.88], [-3.04, 2.51, 31.34], [-0.16, 2.3, 29.24], [-3.69, 7.51, 48.6], [-6.13, 7.02, 47.8], [-3.69, 7.51, 47.09], [-6.14, 7.02, 45.26], [-0.34, 0.56, 44.51], [-6.13, 7.02, 43.77], [-0.33, 0.56, 41.94], [-6.13, 7.02, 41.19], [-0.33, 0.56, 40.44], [-6.13, 7.02, 38.62], [-0.33, 0.56, 37.87], [-6.13, 7.02, 37.12], [-0.33, 0.56, 35.29], [-6.14, 7.02, 34.5], [-0.36, 0.53, 33.82], [-6.14, 7.3, 32.03], [-0.35, 0.54, 31.15], [-6.1, 6.78, 30.67], [-0.94, 5.52, 48.6], [-3.38, 5.03, 47.8], [-0.94, 5.53, 47.09], [-3.39, 5.03, 45.26], [-5.83, 4.53, 44.51], [-3.38, 5.03, 43.77], [-5.83, 4.53, 41.94], [-3.38, 5.03, 41.19], [-5.83, 4.53, 40.44], [-3.38, 5.03, 38.62], [-5.83, 4.53, 37.87], [-3.38, 5.03, 37.12], [-5.83, 4.53, 35.29], [-3.4, 5.02, 34.53], [-5.83, 4.57, 33.81], [-3.53, 5.05, 31.97], [-5.78, 4.28, 30.97], [-3.31, 4.97, 30.51]], "relaxed_positions_A": [[0.13, 2.33, 7.4], [2.09, 5.19, 7.53], [1.75, 3.28, 8.25], [-0.4, 0.33, 8.28], [-5.05, 8.29, 9.42], [-2.76, 8.93, 9.38], [-5.05, 5.96, 9.51], [-0.97, 5.27, 9.68], [-6.08, 8.96, 11.32], [-8.15, 6.1, 11.37], [0.01, 2.23, 11.41], [2.29, 5.31, 11.48], [-0.84, 5.3, 13.17], [-5.11, 8.2, 13.26], [-5.02, 6.11, 13.26], [-0.99, 2.99, 13.3], [2.13, 5.27, 14.97], [-1.99, 5.98, 15.04], [2.13, 3.0, 15.15], [-0.01, 2.29, 15.22], [-5.11, 5.97, 16.89], [-0.9, 3.12, 16.92], [-0.99, 5.22, 16.93], [-4.96, 8.28, 17.02], [0.14, 2.32, 18.7], [2.14, 5.22, 18.79], [2.23, 3.12, 18.8], [0.0, 0.01, 18.83], [-5.12, 8.26, 20.5], [-2.98, 8.96, 20.57], [-5.12, 5.98, 20.68], [-1.0, 5.27, 20.75], [2.15, 2.99, 22.43], [0.09, 0.14, 22.46], [-0.0, 2.23, 22.46], [2.29, 5.3, 22.56], [-0.88, 5.32, 24.26], [-5.11, 8.2, 24.31], [-5.03, 6.1, 24.35], [-1.04, 3.02, 24.33], [2.11, 5.28, 26.07], [-2.0, 6.03, 26.34], [2.1, 2.99, 26.22], [-0.03, 2.31, 26.17], [-5.49, 6.32, 27.58], [-0.92, 2.91, 28.06], [-1.0, 5.08, 28.12], [-5.04, 8.41, 28.1], [-1.85, 8.29, 7.4], [-4.17, 5.19, 7.53], [-4.51, 3.28, 8.25], [-2.37, 6.3, 8.28], [-3.07, 2.32, 9.42], [-0.79, 2.97, 9.38], [1.22, 5.96, 9.51], [-7.24, 5.27, 9.68], [-4.1, 2.99, 11.32], [-1.88, 6.1, 11.37], [-1.97, 8.19, 11.41], [-3.97, 5.31, 11.48], [-7.11, 5.3, 13.17], [1.16, 8.2, 13.26], [1.24, 6.11, 13.26], [-2.96, 8.96, 13.3], [-4.14, 5.27, 14.97], [-0.01, 0.01, 15.04], [-4.13, 3.0, 15.15], [-1.99, 8.26, 15.22], [1.16, 5.97, 16.89], [-2.88, 9.09, 16.92], [-2.97, 11.18, 16.93], [-2.99, 2.32, 17.02], [-1.83, 8.28, 18.7], [-4.12, 5.22, 18.79], [-4.04, 3.12, 18.8], [-1.97, 5.97, 18.83], [-3.15, 2.29, 20.5], [-1.0, 3.0, 20.57], [1.14, 5.98, 20.68], [-7.27, 5.27, 20.75], [-4.12, 2.99, 22.43], [-1.89, 6.11, 22.46], [-1.98, 8.2, 22.46], [-3.98, 5.3, 22.56], [-7.13, 5.3, 24.24], [1.13, 8.21, 24.33], [1.23, 6.1, 24.35], [-2.97, 8.95, 24.37], [-4.15, 5.28, 26.08], [-0.02, 0.06, 26.21], [0.14, 8.96, 26.29], [-2.01, 8.29, 26.26], [0.81, 6.24, 27.68], [-2.96, 8.99, 28.08], [-3.02, 11.16, 28.07], [-3.01, 2.38, 28.12], [-0.33, 0.54, 48.56], [1.51, 6.01, 47.77], [-0.33, 0.54, 47.06], [1.51, 6.02, 45.22], [-0.94, 5.52, 44.47], [1.51, 6.01, 43.73], [-0.93, 5.52, 41.91], [1.51, 6.01, 41.16], [-0.93, 5.52, 40.41], [1.51, 6.01, 38.58], [-0.93, 5.52, 37.83], [1.51, 6.01, 37.08], [-0.93, 5.52, 35.26], [1.51, 6.01, 34.5], [-0.94, 5.52, 33.79], [1.54, 5.86, 31.92], [-0.96, 5.58, 31.33], [1.45, 6.07, 30.45], [-5.83, 4.52, 48.56], [-3.98, 9.99, 47.77], [-5.83, 4.52, 47.06], [-3.99, 10.0, 45.22], [1.81, 3.53, 44.47], [-3.98, 9.99, 43.73], [1.82, 3.53, 41.91], [-3.98, 9.99, 41.16], [1.81, 3.53, 40.41], [-3.98, 9.99, 38.58], [1.82, 3.53, 37.83], [-3.98, 9.99, 37.08], [1.82, 3.53, 35.26], [-3.98, 9.99, 34.52], [1.87, 3.55, 33.78], [-3.72, 10.1, 32.02], [1.49, 3.43, 30.84], [-4.34, 9.95, 30.74], [-3.08, 2.53, 48.56], [-1.24, 8.0, 47.77], [-3.08, 2.53, 47.06], [-1.24, 8.01, 45.22], [-3.68, 7.51, 44.47], [-1.23, 8.0, 43.73], [-3.68, 7.51, 41.91], [-1.23, 8.0, 41.16], [-3.68, 7.51, 40.41], [-1.23, 8.0, 38.58], [-3.68, 7.51, 37.83], [-1.23, 8.0, 37.08], [-3.68, 7.51, 35.26], [-1.24, 8.03, 34.35], [-3.71, 7.48, 33.79], [-1.16, 7.95, 31.91], [-3.67, 7.53, 31.25], [-2.2, 8.45, 29.35], [1.81, 3.52, 48.56], [-0.63, 3.03, 47.77], [1.81, 3.53, 47.06], [-0.64, 3.04, 45.22], [-3.08, 2.54, 44.47], [-0.63, 3.03, 43.73], [-3.08, 2.53, 41.91], [-0.63, 3.03, 41.16], [-3.08, 2.53, 40.41], [-0.63, 3.03, 38.58], [-3.08, 2.53, 37.83], [-0.63, 3.03, 37.08], [-3.08, 2.53, 35.26], [-0.6, 3.03, 34.32], [-3.06, 2.52, 33.79], [-0.72, 3.09, 31.88], [-3.03, 2.51, 31.34], [-0.11, 2.28, 29.24], [-3.68, 7.5, 48.56], [-6.13, 7.01, 47.77], [-3.68, 7.5, 47.06], [-6.13, 7.01, 45.22], [-0.34, 0.55, 44.47], [-6.13, 7.01, 43.73], [-0.33, 0.55, 41.91], [-6.13, 7.01, 41.16], [-0.33, 0.55, 40.41], [-6.13, 7.01, 38.58], [-0.33, 0.55, 37.83], [-6.13, 7.01, 37.08], [-0.33, 0.55, 35.26], [-6.14, 7.01, 34.5], [-0.35, 0.52, 33.78], [-6.13, 7.27, 32.01], [-0.35, 0.54, 31.15], [-6.09, 6.75, 30.66], [-0.93, 5.51, 48.56], [-3.38, 5.02, 47.77], [-0.93, 5.52, 47.06], [-3.39, 5.02, 45.22], [-5.83, 4.52, 44.47], [-3.38, 5.02, 43.73], [-5.82, 4.52, 41.91], [-3.38, 5.02, 41.16], [-5.83, 4.52, 40.41], [-3.38, 5.02, 38.58], [-5.82, 4.52, 37.83], [-3.38, 5.02, 37.08], [-5.82, 4.52, 35.26], [-3.38, 5.01, 34.53], [-5.82, 4.58, 33.78], [-3.48, 5.02, 31.96], [-5.76, 4.27, 31.03], [-3.33, 5.0, 30.5]], "largest_force_eV_per_A": 0.024}, "notes_on_the_results": {"warnings": ["The slab of SrO₂ carries a field, by which its levels are put 0.18 eV higher at the interface than in its middle. The values are less sure for that.", "The joined cell has next to no gap in r²SCAN, so the offsets depend on how the states there are filled.", "The joined cell has rearranged, moving an atom of O in SrO₂ by 1.5 Å, and another search could end elsewhere.", "The crystals have begun to react or mix, and the values include that. These atoms have lost at least half of their shortest bonds to their own crystal, and are bonded to the other: 2 O of SrO₂ (from O to Si)."]}, "run_times": ["structure search with the learned potential PET-MAD and D3 (204 atoms): 367 s on 16 vCPUs (AMD EPYC).", "r²SCAN+rVV10 potentials and edges of a bulk crystal in our DFT code, 2 runs (3 to 12 atoms): 7 to 11 s each on 16 vCPUs (AMD EPYC, Intel Xeon).", "HSE06 band edges of a bulk crystal in our DFT code, 2 runs (3 to 12 atoms): 8 to 19 s each on 16 vCPUs (AMD EPYC, Intel Xeon).", "r²SCAN+rVV10 relaxation of a slab in our DFT code, 3 runs (96 to 204 atoms): 112 to 693 s each on 16 vCPUs (Intel Xeon).", "r²SCAN+rVV10 single point of a slab in our DFT code, 3 runs (96 to 204 atoms): 88 to 427 s each on 16 vCPUs (Intel Xeon)."]}